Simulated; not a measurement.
{"formula": "FrCr3S5", "space_group": "C2/m", "property": "relaxed structure and formation energy", "method": {"name": "r²SCAN", "program": "dft", "known_error": "On compounds other than oxides and halides in our tests, it missed measured formation enthalpies by 0.06 eV per atom and volumes by 1.6% on average."}, "notes": ["DFT took every step of the relaxation. No distortion of lower symmetry was looked for, except any that an order of spins or orbitals brings, so the crystal may be unstable against one.", "The values with spin–orbit coupling rest on a further run, with no atom moved and the spins started along c. All the others leave it out.", "The hull is built from a list of measured and predicted phases of these elements, in the same method. Most of those were relaxed by a learned potential and then loosely by DFT, which in a few left the potential's cell as it was.", "A label such as Cr1 counts that element's sites, in the structure's order.", "Our list of phases has no other structure of this formula, so none was compared.", "Nearly all the compounds of Fr from which the hull is built are copies of like elements' compounds, so a missing competing phase is likelier than usual.", "Francium has no stable isotope, so this crystal is radioactive.", "r²SCAN can choose the wrong magnetic order, or give one to a crystal that really has none."], "caution": "Some of these results are doubtful; see the notes after them.", "structure": {"cell": {"a": 20.104, "b": 3.578, "c": 12.267, "beta": 122.93}, "sites": [["Fr", "4i", 0.2463, 0, 0.3423], ["Cr", "2a", 0, 0, 0], ["Cr", "2c", 0, 0, 0.5], ["Cr", "4i", 0.336, 0, 0.109], ["Cr", "4i", 0.4919, 0, 0.7385], ["S", "4i", 0.0795, 0, 0.9009], ["S", "4i", 0.0813, 0, 0.4071], ["S", "4i", 0.2396, 0, 0.884], ["S", "4i", 0.426, 0, 0.8502], ["S", "4i", 0.4257, 0, 0.349]], "relaxed_in": "r²SCAN", "before_relaxation": {"source": "a guess, made by putting other elements into another crystal's structure, with its cell estimated from like compounds, by learned potentials and a fit to DFT's volumes", "space_group": "C2/m", "cell": {"a": 19.945, "b": 3.588, "c": 12.397, "beta": 122.77}, "sites": [["Fr", "4i", 0.2466, 0, 0.3421], ["Cr", "2a", 0, 0, 0], ["Cr", "2c", 0, 0, 0.5], ["Cr", "4i", 0.3347, 0, 0.11], ["Cr", "4i", 0.4863, 0, 0.733], ["S", "4i", 0.0762, 0, 0.8937], ["S", "4i", 0.086, 0, 0.4126], ["S", "4i", 0.2425, 0, 0.8854], ["S", "4i", 0.4238, 0, 0.8513], ["S", "4i", 0.4269, 0, 0.3485]]}}, "values": {"formation_energy_eV_per_atom": -1.148, "energy_above_hull_meV_per_atom": 0, "band_gap_eV": 1.2, "gap_is_direct": false, "least_direct_gap_eV": 1.42, "density_g_per_cm3": 4.84, "volume_Å3_per_atom": 20.57, "magnetic_order": "ferrimagnetic", "kind_of_order_is_decided_in_this_method": true, "net_moment_μB_per_formula_unit": 3.0, "formation_energy_with_spin_orbit_eV_per_atom": -1.149, "band_gap_with_spin_orbit_eV": 1.19, "dimensions_of_bonding": 3, "is_polar": false, "nearest_neighbours_Å": {"Cr–S": 2.36, "Fr–S": 3.44}, "neighbours": {"Fr": "8 S at 3.44 to 3.81 Å and 2 Fr at 3.58 Å [1 more S at 4.56 Å]", "Cr1 and Cr2": "6 S at 2.41 to 2.48 Å [CrS₆ octahedron, angles 84 to 96°]", "Cr3 and Cr4": "6 S at 2.36 to 2.54 Å and 1 Cr at 2.90 Å [CrS₆ octahedron, angles 85 to 97°]", "S1": "5 Cr (1 at 2.48, 2 at 2.52 and 2 at 2.54 Å)", "S2": "3 Cr (2 at 2.39 and 1 at 2.45 Å) and 3 Fr (2 at 3.62 and 1 at 3.81 Å)", "S3": "3 Cr (1 at 2.36 and 2 at 2.38 Å) and 2 Fr at 3.44 Å", "S4": "3 Cr (1 at 2.37 and 2 at 2.41 Å) and 2 Fr at 3.45 Å", "S5": "4 Cr (1 at 2.41, 2 at 2.42 and 1 at 2.48 Å) and 1 Fr at 3.56 Å"}, "lowest_mixture_of_other_formulas": [{"formula": "FrCr5S8", "space_group": "C2/m", "share_of_atoms": 0.877, "formation_energy_eV_per_atom": -1.136, "structure_is_by_analogy": true}, {"formula": "Fr4CrS4", "space_group": "P4_2/nmc", "share_of_atoms": 0.103, "formation_energy_eV_per_atom": -1.192, "structure_is_by_analogy": true}, {"formula": "FrCr3S3", "space_group": "P6_3/m", "share_of_atoms": 0.02, "formation_energy_eV_per_atom": -0.987, "structure_is_by_analogy": true}], "energy_above_that_mixture_meV_per_atom": -9}, "notes_on_the_results": {"notes": ["Through their 6 S, Cr1 and Cr2 each share edges with 6 Cr, and corners with 4 Cr (Cr–S–Cr 131°). Through its 6 S, Cr3 shares a face with 1 Cr, edges with 4 Cr, and corners with 6 Cr (Cr–S–Cr 131°). Through its 6 S, Cr4 shares a face with 1 Cr, edges with 6 Cr, and corners with 2 Cr (Cr–S–Cr 131°). That count leaves out Fr.", "The formation energy is relative to bcc Fr (a calculated form, as the solid has never been made), antiferromagnetic bcc Cr and orthorhombic S₈.", "The relaxed crystal is itself among the listed phases, one built by analogy with a form of RbCr₃S₅.", "The band gap runs from the top of the valence bands at a point near k = (0.07, 0.1, 0.47) in the majority spin to the bottom of the conduction bands at a point near k = (0.91, 0.17, −0.44) in the other. The least direct gap within one spin lies at a point near k = (0.61, 0.19, −0.7). Here k is in the reciprocal axes of the conventional cell.", "Without a U, the gap in r²SCAN of a compound with moments on an open d shell can be several times too narrow."]}, "run_times": {"relaxation_and_ground_state": ["r²SCAN single point, 41 runs (spin-polarised): from 9 s (18 atoms, 40 k-points, light settings) to 95 s (18 atoms, 160 k-points) on 16 vCPUs, summing to 27 min.", "r²SCAN single point (18 atoms, 40 k-points, light settings): 53 s on 4 vCPUs (Intel Xeon).", "r²SCAN relaxation, 2 runs (18 atoms, spin-polarised): 1.8 min (40 k-points, 5 steps) and 2.3 min (60 k-points, 6 steps) on 16 vCPUs (Intel Xeon).", "r²SCAN single point with band energies, 4 runs (18 atoms, spin-polarised): from 36 s (24 k-points, bands at 19 k-points) to 82 s (135 k-points, bands at 65 k-points) on 16 vCPUs (Intel Xeon), summing to 4.4 min.", "r²SCAN+SOC single point with band energies (18 atoms, 24 k-points, bands at 19 k-points): 3.6 min on 16 vCPUs (Intel Xeon).", "Together these used 10 vCPU-hours."]}}